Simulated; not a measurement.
{"series": "Defects on a site of Si in 4H-SiC, at the charge +2", "what_changes": "the guest", "about": "These values are gathered from the members' own records, and the series may have further members that aren't given here. A pair of members is compared in the methods that have both. The methods disagree on it if two put it in opposite orders, each by more than any stated margin, and it's otherwise too close to tell if one is within that margin. Signs are counted likewise. A percentage is null where the mean size is within the margin. Agreement between methods doesn't show that they're right.", "quantities": [{"quantity": "the relaxation volume with the Fermi level tied to the conduction band's edge, in Å³", "methods_and_checks": ["Plane-wave PAW DFT, from supercells' stresses, with each method on its own lattice. Against measurements, and as a share of their mean size, HSE06 missed the volumes of 12 dopants in Si, Ge, GaAs and diamond by 20% on average, the pressure shifts of 16 levels in Si, Ge, GaAs and InP by 19%, and the traceless dipoles of 6 defects in Si and diamond by 26%, with every clear sign right. Most of those levels' shifts are largely the band's own. No other host was checked, and so no oxide or nitride."], "members": [{"member": "Mo on a site of Si", "HSE06": 5.7, "DD-r²SCAN": 6.1, "r²SCAN": 6.2}, {"member": "S on a site of Si", "HSE06": -2.6, "DD-r²SCAN": -2.3, "r²SCAN": -2.2}, {"member": "W on a site of Si", "HSE06": 6.1, "DD-r²SCAN": 6.4, "r²SCAN": 6.5}], "agreement": {"margin": 0.7, "all methods": {"on_each_member's_sign": {"agree": 3, "disagree": 0}, "on_each_pair's_order": {"agree": 2, "disagree": 0, "too_close_to_tell": 1}}, "DD-r²SCAN against HSE06": {"on_each_member's_sign": {"agree": 3, "disagree": 0}, "on_each_pair's_order": {"agree": 2, "disagree": 0, "too_close_to_tell": 1}, "mean_difference": 0.333, "mean_absolute_difference_as_percent_of_the_mean_size": 6.9, "mean_absolute_difference_in_changes_between_members_as_percent_of_their_mean_size": 1.1}, "r²SCAN against HSE06": {"on_each_member's_sign": {"agree": 3, "disagree": 0}, "on_each_pair's_order": {"agree": 2, "disagree": 0, "too_close_to_tell": 1}, "mean_difference": 0.433, "mean_absolute_difference_as_percent_of_the_mean_size": 9.0, "mean_absolute_difference_in_changes_between_members_as_percent_of_their_mean_size": 1.1}}}]}